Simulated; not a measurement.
{"material": "R-3m YOF(0001) on I-42d CuAlSe₂(101)", "family": "junctions of semiconductors and insulators", "design": {"substrate": "CuAlSe2", "film": "YOF", "fit": 1}, "method": "One abrupt interface between two stoichiometric slabs in vacuum, at 0 K, with the film strained to the substrate. Indices are on the axes of each space group's standard setting. Each crystal was relaxed beforehand in r²SCAN+rVV10 in VASP. The learned potential PET-MAD ranked its faces and endings, and with D3 chose the arrangement, and but for magnetic metals and some other magnets set the film's thinning and inner displacements and each slab's far face, which DFT holds as they are. r²SCAN+rVV10 in our DFT code (PAW, 480 eV, dipole correction) relaxed up to 6 Å on each side of the interface, and the same atoms of each slab alone, for up to three pairs of endings. The values are those of the pair with the highest work of separation less the cost of its two cuts, which is the potential's less what the bare slabs gain in DFT. Band edges are those of the unstrained bulk crystals in HSE06, plus any spin–orbit shift from r²SCAN in VASP, lined up by the atoms' potentials in each slab's middle, and followed to the interface along any field there.", "check_against_measurements": {"summary": "The valence offsets were compared with published measurements on 103 pairs, whatever face was measured, and the conduction offsets on 40, many of them derived from measured gaps. They were 0.91 and 0.93 eV off (root mean square). Half of the valence offsets were within 0.38 eV, but 19 missed by over 1 eV, and the worst by 3.9 eV. Sorted afterwards, those with a face that is said to be made neutral by a partly filled plane, or with a warning of a field, did no better than predicting no change, and those with a gap of over 6 eV were about 1.2 eV off. The work and the dipole are unchecked. About a fifth of the library was added after this comparison: most of its magnets, ordered alloys and semimetals, every crystal of over 24 atoms, and those with Pr, Nd or a noble gas.", "properties": {"valence offset": {"bar": "missed, with a mean error in a change of 0.92 eV, against a bar of 0.35 and 1.76 for predicting no change", "least_change_taken_as_resolved": "0.95 eV"}, "conduction offset": {"bar": "missed, with a mean error in a change of 0.70 eV, against a bar of 0.35 and 1.42 for predicting no change", "least_change_taken_as_resolved": "0.95 eV"}}}, "known_limit": "Our DFT code often warns that a k-mesh, which is shifted off Γ, lacks the crystal's symmetry. For 107 bulk crystals with that warning, the HSE06 gaps were within 0.1 eV of VASP's. Its effect on the slabs is untested.", "warnings": ["Nothing tests how far the two crystals would react in time, or whether this interface could be grown. Other faces, endings or oxygen contents can give very different values."], "caution": "Some of these results are doubtful; see the notes after them.", "substrate": {"formula": "CuAlSe2", "space_group": "I-42d", "lattice_lengths_A": [5.575, 5.575, 11.013], "face": "(101)", "cells_in_the_ending": 1, "outer_planes_before_relaxing": "Se, Al at 0.6 Å, Se at 1.2 Å, Al at 1.9 Å", "on_the_relaxed_bare_face": "each element's outermost atom lies at a depth of 0.0 Å for Se, 1.3 Å for Al and 3.0 Å for Cu", "hse06_gap_eV": 2.31, "r2scan_rvv10_gap_without_spin_orbit_coupling_eV": 1.52, "spin_orbit_coupling_included": true, "bare_ionisation_energy_eV": 6.06, "bare_electron_affinity_eV": 3.75}, "film": {"formula": "YOF", "space_group": "R-3m", "lattice_lengths_A": [3.786, 3.786, 18.832], "face": "(0001)", "cells_in_the_ending": 1, "outer_planes_before_relaxing": "F, Y at 1.0 Å, O at 1.6 Å", "on_the_relaxed_bare_face": "each element's outermost atom lies at a depth of 0.0 Å for F, 1.0 Å for Y and 1.6 Å for O", "note": "The lattice lengths are the unstrained crystal's, and the bare levels the strained film's.", "hse06_gap_eV": 6.66, "r2scan_rvv10_gap_without_spin_orbit_coupling_eV": 5.47, "spin_orbit_coupling_included": true, "bare_ionisation_energy_eV": 7.47, "bare_electron_affinity_eV": 0.81}, "fit": "8 cells of YOF(0001) on 3 of CuAlSe₂(101), with [10-10] along [11-1], in 103.2 Å² and 264 atoms; the film is strained by +3.3% and +0.6% in the plane and −1.7% along its normal", "values": {"valence_offset_eV": -2.86, "conduction_offset_eV": 1.49, "work_of_separation_J_per_m2": 0.64, "shortest_distance_across_A": 1.71, "interface_dipole_eV": -1.45, "alignment": "straddling (type I), with the lower conduction edge in CuAlSe₂ and the higher valence edge in CuAlSe₂"}, "standard_errors": {}, "definitions": {"valence_offset_eV": "The film's valence edge less the substrate's.", "conduction_offset_eV": "The film's conduction edge less the substrate's.", "work_of_separation_J_per_m2": "The energy to part the interface into two relaxed slabs, with the film still strained.", "shortest_distance_across_A": "The shortest distance between an atom of the substrate and one of the film.", "interface_dipole_eV": "How far joining raises the film's levels against the substrate's, from where a common vacuum level puts them."}, "search": ["the learned potential PET-MAD, with D3's dispersion, relaxed 32 placings of 2 pairs of endings, and has a work of separation of 0.68 J/m² for this one", "CuAlSe₂ ends, before relaxing and in one cell of its face, in Se, Al at 0.6 Å, Se at 1.2 Å, Al at 1.9 Å", "YOF ends, before relaxing and in one cell of its face, in F, Y at 1.0 Å, O at 1.6 Å"], "other_endings": ["in the same DFT with CuAlSe₂ ending in Cu, Se at 0.6 Å, Cu at 1.2 Å, Se at 1.9 Å, which ranks 0.41 J/m² behind: valence offset −1.95 eV, conduction offset +2.40 eV, dipole −0.33 eV and work of separation 0.23 J/m², with a bare ionisation energy of 5.85 eV for CuAlSe₂ and F–Cu nearest across (its joined cell's furthest atom, of Cu, moved 1.17 Å)"], "bonding": "shortest distance across 1.71 Å (F–Al, the film's atom first); contacts within 1.17 times their covalent radii and 0.7 Å of both atoms' shortest: F–Al 1.9 per nm² at 1.71–1.73 Å, Y–Se 2.9 per nm² at 2.99–3.25 Å", "structure": {"cell_A": [[-2.788, 6.172, 0.0], [-13.938, -6.172, 0.0], [0.0, 0.0, 56.0]], "symbols": "Cu Se Cu Se Al Se Al Se Cu Se Cu Se Al Se Al Se Cu Se Cu Se Al Se Al Se Cu Se Cu Se Al Se Al Se Cu Se Cu Se Al Se Al Se Cu Se Cu Se Al Se Al Se Cu Se Cu Se Al Se Al Se Cu Se Cu Se Al Se Al Se Cu Se Cu Se Al Se Al Se Cu Se Cu Se Al Se Al Se Cu Se Cu Se Al Se Al Se Cu Se Cu Se Al Se Al Se Cu Se Cu Se Al Se Al Se Cu Se Cu Se Al Se Al Se Cu Se Cu Se Al Se Al Se F Y O O Y F F Y O O Y F F Y O O Y F F Y O O Y F F Y O O Y F F Y O O Y F F Y O O Y F F Y O O Y F F Y O O Y F F Y O O Y F F Y O O Y F F Y O O Y F F Y O O Y F F Y O O Y F F Y O O Y F F Y O O Y F F Y O O Y F F Y O O Y F F Y O O Y F F Y O O Y F F Y O O Y F F Y O O Y F F Y O O Y F F Y O O Y F", "substrate_atoms": 120, "positions_from_the_learned_potential_A": [[-5.69, 0.36, 7.31], [-7.35, 1.66, 6.52], [-5.92, 2.91, 7.86], [-4.05, -0.96, 8.15], [-8.26, 1.02, 8.6], [-9.69, 2.84, 9.36], [-5.57, -1.41, 9.95], [-6.97, 0.42, 10.57], [-5.58, 2.28, 11.19], [-6.98, 4.13, 11.82], [-2.79, -0.19, 12.44], [-9.76, 1.68, 13.07], [-8.36, 3.53, 13.68], [-4.17, 5.39, 14.3], [-5.58, 1.07, 14.93], [-6.97, 2.93, 15.54], [-5.58, 4.79, 16.17], [-9.77, 0.47, 16.79], [-8.36, 2.33, 17.41], [-4.18, 4.2, 18.05], [-5.58, -0.12, 18.66], [-6.96, 1.73, 19.28], [-5.58, 3.59, 19.9], [-4.18, -0.73, 20.51], [-8.36, 1.14, 21.14], [-9.77, 2.99, 21.77], [-5.58, -1.32, 22.39], [-6.97, 0.54, 23.02], [-5.58, 2.39, 23.63], [-6.96, 4.25, 24.25], [-2.79, -0.06, 24.87], [-9.78, 1.77, 25.51], [-8.41, 3.67, 26.13], [-4.19, 5.53, 26.7], [-5.41, 1.17, 27.52], [-6.93, 3.01, 27.93], [-5.57, 4.88, 28.59], [-9.79, 0.54, 29.43], [-8.39, 2.45, 29.74], [-3.86, 4.35, 30.1], [-14.05, -5.81, 7.31], [-1.77, 1.66, 6.52], [-14.28, -3.26, 7.86], [-15.2, -0.96, 8.15], [-2.69, 1.02, 8.6], [-4.12, 2.84, 9.36], [-2.78, 4.76, 9.95], [-1.4, 0.42, 10.57], [-13.94, -3.9, 11.19], [-15.34, -2.04, 11.82], [-13.94, -0.19, 12.44], [-4.18, 1.68, 13.07], [-2.79, 3.53, 13.68], [-12.53, -0.78, 14.3], [-13.94, -5.1, 14.93], [-1.39, 2.93, 15.54], [-13.94, -1.38, 16.17], [-4.19, 0.47, 16.79], [-2.79, 2.33, 17.41], [-12.54, -1.98, 18.05], [-2.79, 6.05, 18.66], [-1.38, 1.73, 19.28], [-13.94, -2.58, 19.9], [-15.33, -0.73, 20.51], [-2.79, 1.14, 21.14], [-4.19, 2.99, 21.77], [-2.79, 4.85, 22.39], [-1.39, 0.54, 23.02], [-13.94, -3.78, 23.63], [-15.32, -1.92, 24.25], [-13.94, -0.06, 24.87], [-4.2, 1.76, 25.49], [-2.83, 3.62, 26.16], [-12.59, -0.6, 26.78], [-13.76, -5.11, 27.36], [-15.14, -3.16, 27.79], [-14.05, -1.15, 28.65], [-4.15, 0.46, 29.44], [-3.16, 2.51, 28.94], [-12.8, -1.89, 30.49], [-11.27, 0.36, 7.31], [-12.92, 1.66, 6.52], [-8.7, -3.26, 7.86], [-9.63, -0.96, 8.15], [-13.84, 1.02, 8.6], [-12.48, -3.33, 9.36], [-11.14, -1.41, 9.95], [-12.55, 0.42, 10.57], [-11.15, 2.28, 11.19], [-9.77, -2.04, 11.82], [-8.36, -0.19, 12.44], [-12.54, -4.49, 13.07], [-11.15, -2.64, 13.68], [-6.96, -0.78, 14.3], [-11.15, 1.07, 14.93], [-9.76, -3.25, 15.54], [-8.36, -1.38, 16.17], [-15.34, 0.47, 16.79], [-11.15, -3.84, 17.41], [-6.97, -1.98, 18.05], [-11.15, -0.12, 18.66], [-12.53, 1.73, 19.28], [-8.36, -2.58, 19.9], [-9.76, -0.73, 20.51], [-13.94, 1.14, 21.14], [-12.56, -3.18, 21.77], [-11.15, -1.32, 22.39], [-12.54, 0.54, 23.02], [-11.15, 2.39, 23.63], [-9.75, -1.92, 24.25], [-8.36, -0.06, 24.87], [-12.51, -4.37, 25.45], [-11.22, -2.44, 26.1], [-6.98, -0.62, 26.75], [-11.09, 1.19, 27.51], [-9.76, -3.07, 27.89], [-8.39, -1.24, 28.64], [-12.6, -5.51, 29.38], [-11.31, -3.53, 29.64], [-6.86, -1.84, 30.31], [-6.7, 2.23, 49.48], [-5.42, 3.99, 48.46], [-4.49, 1.95, 47.91], [-5.42, 3.98, 46.23], [-1.35, -0.38, 45.69], [-6.69, 2.18, 44.66], [-4.83, -1.94, 43.3], [-6.69, 2.17, 42.28], [-5.42, 3.98, 41.75], [-6.69, 2.17, 40.03], [-5.41, 3.98, 39.5], [-4.49, 1.92, 38.49], [-5.38, 3.96, 37.1], [-1.34, -0.46, 36.12], [-6.65, 2.16, 35.6], [-4.94, -2.08, 33.82], [-6.57, 2.16, 33.36], [-5.46, 3.95, 32.51], [-10.19, 0.68, 49.48], [-8.9, 2.45, 48.46], [-7.97, 0.41, 47.91], [-8.9, 2.44, 46.23], [-4.84, -1.92, 45.69], [-10.18, 0.63, 44.66], [-8.32, -3.49, 43.3], [-10.18, 0.63, 42.28], [-8.9, 2.44, 41.75], [-10.18, 0.62, 40.03], [-8.9, 2.44, 39.5], [-7.97, 0.38, 38.49], [-8.91, 2.41, 37.06], [-4.85, -1.98, 36.08], [-10.23, 0.54, 35.55], [-8.11, -3.53, 33.79], [-10.25, 0.45, 33.37], [-7.51, 2.14, 31.19], [-7.05, -1.63, 49.48], [-5.77, 0.13, 48.46], [-4.84, -1.91, 47.91], [-5.77, 0.12, 46.23], [-4.49, 1.94, 45.69], [-7.04, -1.68, 44.66], [-7.97, 0.37, 43.3], [-7.04, -1.69, 42.28], [-5.76, 0.12, 41.75], [-7.04, -1.69, 40.03], [-5.76, 0.12, 39.5], [-4.83, -1.94, 38.49], [-5.75, 0.1, 37.11], [-4.45, 1.88, 36.12], [-7.08, -1.62, 35.57], [-8.03, 0.48, 33.84], [-7.08, -1.54, 33.34], [-5.71, 0.15, 32.46], [-13.67, -0.86, 49.48], [-12.39, 0.9, 48.46], [-11.46, -1.14, 47.91], [-12.39, 0.89, 46.23], [-8.32, -3.46, 45.69], [-13.66, -0.91, 44.66], [-11.8, -5.03, 43.3], [-13.66, -0.91, 42.28], [-12.38, 0.9, 41.75], [-13.66, -0.92, 40.03], [-12.38, 0.89, 39.5], [-11.45, -1.17, 38.49], [-12.38, 0.85, 37.11], [-8.28, -3.51, 36.1], [-13.71, -0.86, 35.52], [-11.87, -4.91, 33.78], [-13.73, -0.84, 33.32], [-12.33, 0.77, 32.53], [-10.53, -3.17, 49.48], [-9.25, -1.41, 48.46], [-8.32, -3.45, 47.91], [-9.25, -1.42, 46.23], [-7.98, 0.39, 45.69], [-10.53, -3.22, 44.66], [-11.45, -1.17, 43.3], [-10.52, -3.23, 42.28], [-9.25, -1.42, 41.75], [-10.53, -3.23, 40.03], [-9.25, -1.42, 39.5], [-8.32, -3.48, 38.49], [-9.26, -1.44, 37.11], [-7.98, 0.38, 36.12], [-10.42, -3.28, 35.56], [-11.54, -1.39, 33.85], [-10.34, -3.28, 33.33], [-9.27, -1.42, 32.45], [-3.22, 3.77, 49.48], [-15.87, -0.64, 48.46], [-14.94, -2.68, 47.91], [-15.87, -0.65, 46.23], [-11.81, -5.01, 45.69], [-3.21, 3.72, 44.66], [-1.35, -0.4, 43.3], [-3.21, 3.71, 42.28], [-15.87, -0.65, 41.75], [-3.21, 3.71, 40.03], [-15.87, -0.65, 39.5], [-14.94, -2.71, 38.49], [-15.86, -0.67, 37.11], [-11.8, -5.03, 36.09], [-3.15, 3.7, 35.53], [-1.35, -0.46, 33.9], [-3.19, 3.68, 33.31], [-15.87, -0.69, 32.4], [-14.02, -4.72, 49.48], [-12.74, -2.95, 48.46], [-11.81, -4.99, 47.91], [-12.74, -2.96, 46.23], [-11.46, -1.15, 45.69], [-14.01, -4.77, 44.66], [-14.94, -2.72, 43.3], [-14.01, -4.77, 42.28], [-12.73, -2.96, 41.75], [-14.01, -4.78, 40.03], [-12.73, -2.96, 39.5], [-11.8, -5.02, 38.49], [-12.73, -2.98, 37.06], [-11.47, -1.24, 36.1], [-14.02, -4.81, 35.57], [-14.83, -2.79, 33.78], [-14.09, -4.89, 33.35], [-10.31, -3.59, 31.02], [-3.57, -0.09, 49.48], [-2.28, 1.68, 48.46], [-1.35, -0.36, 47.91], [-2.28, 1.67, 46.23], [-14.94, -2.69, 45.69], [-3.56, -0.14, 44.66], [-4.49, 1.91, 43.3], [-3.56, -0.14, 42.28], [-2.28, 1.67, 41.75], [-3.56, -0.15, 40.03], [-2.28, 1.66, 39.5], [-1.35, -0.39, 38.49], [-2.28, 1.63, 37.09], [-14.92, -2.74, 36.07], [-3.58, -0.21, 35.54], [-4.4, 1.88, 33.9], [-3.56, -0.19, 33.33], [-2.26, 1.56, 32.28]], "relaxed_positions_A": [[-5.69, 0.36, 7.31], [-7.35, 1.66, 6.52], [-5.92, 2.91, 7.86], [-4.05, -0.96, 8.15], [-8.26, 1.02, 8.6], [-9.69, 2.84, 9.36], [-5.57, -1.41, 9.95], [-6.97, 0.42, 10.57], [-5.58, 2.28, 11.19], [-6.98, 4.13, 11.82], [-2.79, -0.19, 12.44], [-9.76, 1.68, 13.07], [-8.36, 3.53, 13.68], [-4.17, 5.39, 14.3], [-5.58, 1.07, 14.93], [-6.97, 2.93, 15.54], [-5.58, 4.79, 16.17], [-9.77, 0.47, 16.79], [-8.36, 2.33, 17.41], [-4.18, 4.2, 18.05], [-5.58, -0.12, 18.66], [-6.96, 1.73, 19.28], [-5.58, 3.59, 19.9], [-4.18, -0.73, 20.51], [-8.36, 1.14, 21.14], [-9.77, 2.99, 21.77], [-5.58, -1.32, 22.39], [-6.97, 0.54, 23.02], [-5.58, 2.39, 23.63], [-6.96, 4.25, 24.25], [-2.79, -0.06, 24.87], [-9.78, 1.77, 25.52], [-8.4, 3.66, 26.12], [-4.19, 5.51, 26.71], [-5.42, 1.15, 27.51], [-6.92, 3.01, 27.93], [-5.56, 4.88, 28.59], [-9.78, 0.53, 29.44], [-8.38, 2.42, 29.73], [-3.88, 4.31, 30.14], [-14.05, -5.81, 7.31], [-1.77, 1.66, 6.52], [-14.28, -3.26, 7.86], [-15.2, -0.96, 8.15], [-2.69, 1.02, 8.6], [-4.12, 2.84, 9.36], [-2.78, 4.76, 9.95], [-1.4, 0.42, 10.57], [-13.94, -3.9, 11.19], [-15.34, -2.04, 11.82], [-13.94, -0.19, 12.44], [-4.18, 1.68, 13.07], [-2.79, 3.53, 13.68], [-12.53, -0.78, 14.3], [-13.94, -5.1, 14.93], [-1.39, 2.93, 15.54], [-13.94, -1.38, 16.17], [-4.19, 0.47, 16.79], [-2.79, 2.33, 17.41], [-12.54, -1.98, 18.05], [-2.79, 6.05, 18.66], [-1.38, 1.73, 19.28], [-13.94, -2.58, 19.9], [-15.33, -0.73, 20.51], [-2.79, 1.14, 21.14], [-4.19, 2.99, 21.77], [-2.79, 4.85, 22.39], [-1.39, 0.54, 23.02], [-13.94, -3.78, 23.63], [-15.32, -1.92, 24.25], [-13.94, -0.06, 24.87], [-4.2, 1.76, 25.5], [-2.8, 3.61, 26.16], [-12.59, -0.61, 26.79], [-13.78, -5.12, 27.35], [-15.14, -3.17, 27.81], [-14.06, -1.15, 28.65], [-4.16, 0.45, 29.45], [-3.2, 2.51, 28.89], [-12.82, -1.91, 30.51], [-11.27, 0.36, 7.31], [-12.92, 1.66, 6.52], [-8.7, -3.26, 7.86], [-9.63, -0.96, 8.15], [-13.84, 1.02, 8.6], [-12.48, -3.33, 9.36], [-11.14, -1.41, 9.95], [-12.55, 0.42, 10.57], [-11.15, 2.28, 11.19], [-9.77, -2.04, 11.82], [-8.36, -0.19, 12.44], [-12.54, -4.49, 13.07], [-11.15, -2.64, 13.68], [-6.96, -0.78, 14.3], [-11.15, 1.07, 14.93], [-9.76, -3.25, 15.54], [-8.36, -1.38, 16.17], [-15.34, 0.47, 16.79], [-11.15, -3.84, 17.41], [-6.97, -1.98, 18.05], [-11.15, -0.12, 18.66], [-12.53, 1.73, 19.28], [-8.36, -2.58, 19.9], [-9.76, -0.73, 20.51], [-13.94, 1.14, 21.14], [-12.56, -3.18, 21.77], [-11.15, -1.32, 22.39], [-12.54, 0.54, 23.02], [-11.15, 2.39, 23.63], [-9.75, -1.92, 24.25], [-8.36, -0.06, 24.87], [-12.52, -4.37, 25.46], [-11.21, -2.45, 26.1], [-6.98, -0.64, 26.77], [-11.1, 1.17, 27.5], [-9.76, -3.08, 27.9], [-8.39, -1.25, 28.65], [-12.61, -5.51, 29.39], [-11.31, -3.53, 29.64], [-6.88, -1.9, 30.34], [-6.71, 2.25, 49.43], [-5.42, 4.02, 48.4], [-4.5, 1.98, 47.86], [-5.42, 4.01, 46.18], [-1.36, -0.35, 45.64], [-6.7, 2.21, 44.61], [-4.84, -1.92, 43.25], [-6.7, 2.2, 42.23], [-5.42, 4.01, 41.7], [-6.7, 2.19, 39.98], [-5.42, 4.01, 39.45], [-4.49, 1.95, 38.43], [-5.39, 3.98, 37.08], [-1.35, -0.43, 36.07], [-6.65, 2.19, 35.57], [-4.96, -2.06, 33.81], [-6.58, 2.18, 33.32], [-5.48, 3.99, 32.54], [-10.19, 0.71, 49.43], [-8.91, 2.48, 48.4], [-7.98, 0.44, 47.86], [-8.91, 2.47, 46.18], [-4.85, -1.89, 45.64], [-10.18, 0.66, 44.61], [-8.32, -3.46, 43.25], [-10.18, 0.66, 42.23], [-8.91, 2.47, 41.7], [-10.18, 0.65, 39.98], [-8.91, 2.46, 39.45], [-7.98, 0.41, 38.43], [-8.92, 2.43, 37.04], [-4.86, -1.96, 36.04], [-10.24, 0.56, 35.52], [-8.12, -3.51, 33.78], [-10.26, 0.48, 33.33], [-7.47, 2.13, 31.18], [-7.06, -1.6, 49.43], [-5.77, 0.16, 48.4], [-4.85, -1.88, 47.86], [-5.77, 0.15, 46.18], [-4.5, 1.97, 45.64], [-7.05, -1.65, 44.61], [-7.98, 0.4, 43.25], [-7.05, -1.66, 42.23], [-5.77, 0.15, 41.7], [-7.05, -1.66, 39.98], [-5.77, 0.15, 39.45], [-4.84, -1.91, 38.43], [-5.75, 0.12, 37.09], [-4.46, 1.9, 36.08], [-7.09, -1.6, 35.55], [-8.04, 0.51, 33.82], [-7.09, -1.52, 33.3], [-5.72, 0.16, 32.48], [-13.68, -0.83, 49.43], [-12.39, 0.93, 48.4], [-11.47, -1.11, 47.86], [-12.39, 0.92, 46.18], [-8.33, -3.44, 45.64], [-13.67, -0.88, 44.61], [-11.81, -5.0, 43.25], [-13.67, -0.89, 42.23], [-12.39, 0.92, 41.7], [-13.67, -0.89, 39.98], [-12.39, 0.92, 39.45], [-11.46, -1.14, 38.43], [-12.39, 0.87, 37.09], [-8.28, -3.49, 36.06], [-13.71, -0.84, 35.5], [-11.87, -4.89, 33.77], [-13.74, -0.82, 33.29], [-12.34, 0.79, 32.55], [-10.54, -3.15, 49.43], [-9.26, -1.38, 48.4], [-8.33, -3.42, 47.86], [-9.26, -1.39, 46.18], [-7.98, 0.42, 45.64], [-10.53, -3.19, 44.61], [-11.46, -1.14, 43.25], [-10.53, -3.2, 42.23], [-9.25, -1.39, 41.7], [-10.53, -3.21, 39.98], [-9.25, -1.39, 39.45], [-8.33, -3.45, 38.43], [-9.27, -1.41, 37.09], [-7.99, 0.4, 36.07], [-10.43, -3.25, 35.54], [-11.55, -1.37, 33.83], [-10.35, -3.26, 33.29], [-9.27, -1.4, 32.47], [-3.22, 3.8, 49.43], [-15.88, -0.61, 48.4], [-14.95, -2.65, 47.86], [-15.88, -0.62, 46.18], [-11.81, -4.98, 45.64], [-3.21, 3.75, 44.61], [-1.36, -0.37, 43.25], [-3.21, 3.74, 42.23], [-15.88, -0.62, 41.7], [-3.21, 3.74, 39.98], [-15.87, -0.62, 39.45], [-14.95, -2.68, 38.43], [-15.87, -0.65, 37.08], [-11.81, -5.0, 36.05], [-3.15, 3.73, 35.5], [-1.36, -0.43, 33.87], [-3.19, 3.7, 33.26], [-15.87, -0.67, 32.42], [-14.03, -4.69, 49.43], [-12.74, -2.92, 48.4], [-11.81, -4.96, 47.86], [-12.74, -2.94, 46.18], [-11.47, -1.12, 45.64], [-14.02, -4.74, 44.61], [-14.95, -2.69, 43.25], [-14.02, -4.74, 42.23], [-12.74, -2.93, 41.7], [-14.02, -4.75, 39.98], [-12.74, -2.94, 39.45], [-11.81, -4.99, 38.43], [-12.73, -2.96, 37.04], [-11.48, -1.22, 36.06], [-14.03, -4.78, 35.53], [-14.83, -2.76, 33.77], [-14.09, -4.86, 33.31], [-10.34, -3.6, 31.04], [-3.57, -0.06, 49.43], [-2.29, 1.7, 48.4], [-1.36, -0.34, 47.86], [-2.29, 1.69, 46.18], [-14.95, -2.66, 45.64], [-3.56, -0.11, 44.61], [-4.49, 1.94, 43.25], [-3.56, -0.11, 42.23], [-2.29, 1.7, 41.7], [-3.56, -0.12, 39.98], [-2.28, 1.69, 39.45], [-1.36, -0.37, 38.43], [-2.29, 1.65, 37.07], [-14.93, -2.72, 36.03], [-3.58, -0.18, 35.5], [-4.41, 1.91, 33.87], [-3.57, -0.17, 33.29], [-2.27, 1.59, 32.28]], "largest_force_eV_per_A": 0.049}, "notes_on_the_results": {"warnings": ["The joined cell has rearranged, moving an atom of F in YOF by 2.8 Å, and another search could end elsewhere.", "The crystals have begun to react or mix, and the values include that. These atoms have lost at least half of their shortest bonds to their own crystal, and are bonded to the other: 2 F of YOF (from Y to Al)."]}, "run_times": ["structure search with the learned potential PET-MAD and D3 (264 atoms): 724 s on 16 vCPUs (AMD EPYC).", "r²SCAN+rVV10 potentials and edges of a bulk crystal in our DFT code, 2 runs (6 to 8 atoms): 7 to 11 s each on 16 vCPUs (AMD EPYC).", "HSE06 band edges of a bulk crystal in our DFT code, 2 runs (6 to 8 atoms): 9 to 10 s each on 16 vCPUs (AMD EPYC).", "r²SCAN+rVV10 relaxation of a slab in our DFT code, 2 runs (264 atoms): 1,367 to 1,373 s each on 60 vCPUs (AMD EPYC, Intel Xeon).", "r²SCAN+rVV10 single point of a slab in our DFT code, 2 runs (264 atoms): 311 to 354 s each on 60 vCPUs (AMD EPYC, Intel Xeon).", "r²SCAN+rVV10 relaxation of a slab in our DFT code, 3 runs (120 to 144 atoms): 373 to 735 s each on 16 vCPUs (Intel Xeon).", "r²SCAN+rVV10 single point of a slab in our DFT code, 3 runs (120 to 144 atoms): 130 to 311 s each on 16 vCPUs (AMD EPYC, Intel Xeon)."]}